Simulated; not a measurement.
{"subject": "Diffusion of H as an interstitial, at charge +1, along the Σ5 (001) twist boundary of Si (diamond)", "series": ["Interstitials diffusing along the Σ5 (001) twist boundary of Si (diamond), in which the moving element or its charge changes", "Diffusion of H as an interstitial, at charge +1, along grain boundaries of Si (diamond), in which the boundary changes"], "method": "Plane-wave PAW r²SCAN, at a cutoff of 510 eV, with no spin–orbit coupling, zero-point energy, tunnelling or entropy. The periodic cell has 252 sites and one defect, 12.2 Å from its images. Its size is fixed, as are the atoms at its second boundary, 15.7 Å away on one side and 18.2 Å on the other side. The perfect crystal's cell has 216 sites, and meshes that are about as dense. A learned potential proposed the defect's forms and the hops between them, some of several atoms at once, within about 4.5 Å of the boundary. An optimiser of ours then relaxed on r²SCAN's forces the forms that might be lowest, and the forms and saddles of the lowest routes, aiming at 0.03 eV/Å, on 4 k-points and with a Gaussian smearing of 0.01 eV. Those runs had no spin. Hops in which atoms pass from site to site in a ring round the cell were left out. Each relaxed hop was traced from end to end, in steps that move no atom by more than about 0.7 Å, so a short one may have no points but its ends and its top. No frequencies were calculated. Each energy is a single point on 4 k-points, with a search for lower electronic states, extrapolated from a smearing of 0.01 eV. In the hybrids that search is the program's lighter one. The other methods are such single points on r²SCAN's deciding structures, on 4 k-points, scaled to their own volume of Si: HSE06 (480 eV, lengths × 0.999), DD-PBE0 (480 eV, lengths × 1.0024) and PBEsol (480 eV, lengths × 0.9978). Lengths, charges and moments are r²SCAN's. DD-PBE0 is a dielectric-dependent hybrid, whose share of exact exchange, 0.085, is one over r²SCAN's electronic permittivity of the host. The cell's charge is fixed, on a uniform background, with no correction for its images. Levels are means over the k-points, counted from the perfect crystal's valence edge. One with little share near the defect is the host's. The cell's charge bends the bands, and so shifts them by tenths of an eV or more. A route is a chain of hops that carries H on without end, at least partly along the named direction, and its migration barrier is its highest point over that defect's lowest form. Each migration barrier counts from the lowest state in its own cell, so where the boundary binds the mover it can have a higher one than the crystal and still carry more.", "known_errors": "In random cases with a gap, a second search, twice as hard and on another potential, changed the easiest direction's value by 0.14 eV on average (10% of the mean value), and by over 0.1 eV in 2 of 12, and the other direction's by 0.05 eV on average (3% of the mean value), and by over 0.1 eV in 1 of 10. In tests, mostly of metals' grain boundaries, a new search in a cell of about twice the area changed the easiest direction's value by 0.15 eV on average (8% of the mean value), and by over 0.1 eV in 7 of 12, and the other direction's by 0.13 eV on average (6% of the mean value), and by over 0.1 eV in 3 of 11. One ordered boundary or interface at 0 K isn't a real one, which is more disordered and has many routes.", "lab_check": "Too few measurements could be compared to pass or fail our migration barriers in semiconductors. The mean error of r²SCAN was 1.39 eV for 5 activation energies of guests in polycrystalline Si, two of them of one guest (51% of their size, with 4 of ours too low). A dopant's measured one includes the cost of forming the defect that carries it, which a migration barrier doesn't. Counted instead from the dopant on its site, as we did only afterwards, As's two values are 30 and 33% too low.", "clean_boundary": {"method": "r²SCAN", "crystal": "diamond", "sigma": 5, "disorientation_deg": 36.87, "energy_J_m2": 0.833, "excess_volume_A": -0.2, "work_of_separation_J_m2": 2.68, "roomiest_hole_radius_A": 2.56, "roomiest_hole_radius_in_the_bulk_A": 2.36, "repeat_in_coincidence_cells": 1, "found_by": "A search of 7,243 trials on interatomic potentials, ranked by the learned PET-MAD, varied the grains' slide, the boundary's number of atoms and its repeat, at the crystal's composition. r²SCAN relaxed the lowest candidates, and this is the lowest of those that ended soundly, or the simplest that ties with it. Another form lies within 3% of its energy."}, "gap_of_the_perfect_crystal_eV": {"r²SCAN": 0.77, "HSE06": 1.14, "DD-PBE0": 0.99, "PBEsol": 0.47}, "in_the_perfect_crystal": [{"defect": "H as an interstitial", "searched": {"PET-MAD": {"starts": 51, "forms": 2, "paths": 15}, "r²SCAN": {"forms": 1, "paths": 1, "further_tops_looked_at": 2}}, "forms": [{"form": "A", "H": {"neighbours_A": {"Si": [1.58, 1.59]}, "next_atom_beyond_those_A": 3.04, "Voronoi_volume_A3": 18.4, "Bader_charge_e": -0.77}, "levels": {"r²SCAN": {"highest_filled": {"eV": -0.17, "share_near_the_defect": 0.02}, "lowest_empty": {"eV": 0.74, "share_near_the_defect": 0.39}}, "HSE06": {"highest_filled": {"eV": -0.17, "share_near_the_defect": 0.02}, "lowest_empty": {"eV": 1.13, "share_near_the_defect": 0.36}}}, "over_the_lowest_form_eV": {"r²SCAN": 0.0}}], "main_hops": [{"hop": 1, "between_forms": ["A", "A"], "atoms_that_move_A": [["H", 1.96]], "H_at_the_top": {"neighbours_A": {"Si": [1.57, 1.99, 1.99]}, "next_atom_beyond_those_A": 3.03, "Voronoi_volume_A3": 14.7, "Bader_charge_e": -0.7}, "levels": {"r²SCAN": {"highest_filled": {"eV": -0.17, "share_near_the_defect": 0.04}, "lowest_empty": {"eV": 0.72, "share_near_the_defect": 0.47}}, "HSE06": {"highest_filled": {"eV": -0.17, "share_near_the_defect": 0.04}, "lowest_empty": {"eV": 1.1, "share_near_the_defect": 0.45}}}, "top_over_its_two_ends_eV": {"r²SCAN": [0.48, 0.48]}, "top_over_the_lowest_form_eV": {"r²SCAN": 0.48}}], "lowest_route_in_any_direction": {"hops_in_a_repeat": 2, "repeat_A": 3.85, "highest_hop": 1, "migration_barrier_eV": {"r²SCAN": 0.48, "HSE06": 0.5, "DD-PBE0": 0.46, "PBEsol": 0.31}}}], "at_the_boundary": [{"defect": "H as an interstitial", "searched": {"PET-MAD": {"starts": 252, "forms": 99, "paths": 571}, "r²SCAN": {"forms": 34, "paths": 33, "further_tops_looked_at": 133}}, "forms": [{"form": "A", "H": {"height_A": 0.05, "neighbours_A": {"Si": [1.68, 1.69]}, "next_atom_beyond_those_A": 3.0, "Voronoi_volume_A3": 16.3}, "levels": {"r²SCAN": {"highest_filled": {"eV": -0.27, "share_near_the_defect": 0.01}, "lowest_empty": {"eV": 0.67, "share_near_the_defect": 0.44}}, "HSE06": {"highest_filled": {"eV": -0.26, "share_near_the_defect": 0.01}, "lowest_empty": {"eV": 1.06, "share_near_the_defect": 0.44}}}, "over_the_lowest_form_eV": {"r²SCAN": 0.0}}, {"form": "B", "H": {"height_A": 1.03, "neighbours_A": {"Si": [1.64, 1.66]}, "next_atom_beyond_those_A": 2.94, "Voronoi_volume_A3": 16.9}, "levels": {"r²SCAN": {"highest_filled": {"eV": -0.26, "share_near_the_defect": 0.01}, "lowest_empty": {"eV": 0.88, "share_near_the_defect": 0.33}}}, "over_the_lowest_form_eV": {"r²SCAN": 0.14}}, {"form": "C", "H": {"height_A": 1.58, "neighbours_A": {"Si": [1.59, 1.64]}, "next_atom_beyond_those_A": 2.51, "Voronoi_volume_A3": 15.3}, "levels": {"r²SCAN": {"highest_filled": {"eV": -0.26, "share_near_the_defect": 0.01}, "lowest_empty": {"eV": 0.85, "share_near_the_defect": 0.33}}}, "over_the_lowest_form_eV": {"r²SCAN": 0.38}}, {"form": "D", "H": {"height_A": 0.82, "neighbours_A": {"Si": [1.61, 1.62]}, "next_atom_beyond_those_A": 2.84, "Voronoi_volume_A3": 17.1}, "levels": {"r²SCAN": {"highest_filled": {"eV": -0.27, "share_near_the_defect": 0.01}, "lowest_empty": {"eV": 0.75, "share_near_the_defect": 0.42}}}, "over_the_lowest_form_eV": {"r²SCAN": 0.49}}, {"form": "E", "H": {"height_A": 2.9, "neighbours_A": {"Si": [1.59, 1.63]}, "next_atom_beyond_those_A": 2.61, "Voronoi_volume_A3": 16.2}, "levels": {"r²SCAN": {"highest_filled": {"eV": -0.26, "share_near_the_defect": 0.0}, "lowest_empty": {"eV": 0.95, "share_near_the_defect": 0.23}}}, "over_the_lowest_form_eV": {"r²SCAN": 0.52}}, {"form": "F", "H": {"height_A": 0.39, "neighbours_A": {"Si": [1.58, 1.63]}, "next_atom_beyond_those_A": 2.85, "Voronoi_volume_A3": 16.8}, "levels": {"r²SCAN": {"highest_filled": {"eV": -0.27, "share_near_the_defect": 0.01}, "lowest_empty": {"eV": 0.76, "share_near_the_defect": 0.39}}}, "over_the_lowest_form_eV": {"r²SCAN": 0.52}}, {"form": "G", "H": {"height_A": 0.49, "neighbours_A": {"Si": [1.58, 1.64]}, "next_atom_beyond_those_A": 2.85, "Voronoi_volume_A3": 16.8}, "levels": {"r²SCAN": {"highest_filled": {"eV": -0.27, "share_near_the_defect": 0.01}, "lowest_empty": {"eV": 0.76, "share_near_the_defect": 0.4}}}, "over_the_lowest_form_eV": {"r²SCAN": 0.53}}, {"form": "H", "H": {"height_A": 0.79, "neighbours_A": {"Si": [1.61, 1.62]}, "next_atom_beyond_those_A": 2.6, "Voronoi_volume_A3": 15.8}, "levels": {"r²SCAN": {"highest_filled": {"eV": -0.27, "share_near_the_defect": 0.01}, "lowest_empty": {"eV": 0.95, "share_near_the_defect": 0.14}}}, "over_the_lowest_form_eV": {"r²SCAN": 0.64}}, {"form": "I", "H": {"height_A": 0.89, "neighbours_A": {"Si": [1.61, 1.62]}, "next_atom_beyond_those_A": 2.6, "Voronoi_volume_A3": 15.7}, "levels": {"r²SCAN": {"highest_filled": {"eV": -0.27, "share_near_the_defect": 0.01}, "lowest_empty": {"eV": 0.95, "share_near_the_defect": 0.13}}}, "over_the_lowest_form_eV": {"r²SCAN": 0.64}}, {"form": "J", "H": {"height_A": 0.65, "neighbours_A": {"Si": [1.6, 1.6]}, "next_atom_beyond_those_A": 2.61, "Voronoi_volume_A3": 15.9}, "levels": {"r²SCAN": {"highest_filled": {"eV": -0.27, "share_near_the_defect": 0.0}, "lowest_empty": {"eV": 0.93, "share_near_the_defect": 0.14}}}, "over_the_lowest_form_eV": {"r²SCAN": 0.67}}], "main_hops": [{"hop": 1, "between_forms": ["C", "E"], "atoms_that_move_A": [["H", 2.36]], "H_at_the_top": {"height_A": 2.22, "neighbours_A": {"Si": [1.61, 1.86, 2.08]}, "next_atom_beyond_those_A": 2.67, "Voronoi_volume_A3": 13.5}, "levels": {"r²SCAN": {"highest_filled": {"eV": -0.26, "share_near_the_defect": 0.01}, "lowest_empty": {"eV": 0.61, "share_near_the_defect": 0.49}}}, "top_over_its_two_ends_eV": {"r²SCAN": [0.56, 0.42]}, "top_over_the_lowest_form_eV": {"r²SCAN": 0.94}}, {"hop": 2, "between_forms": ["A", "I"], "atoms_that_move_A": [["H", 2.97]], "H_at_the_top": {"height_A": 1.04, "neighbours_A": {"Si": [1.88, 1.88]}, "next_atom_beyond_those_A": 2.31, "Voronoi_volume_A3": 13.9}, "levels": {"r²SCAN": {"highest_filled": {"eV": -0.27, "share_near_the_defect": 0.02}, "lowest_empty": {"eV": 0.21, "share_near_the_defect": 0.54}}}, "top_over_its_two_ends_eV": {"r²SCAN": [0.95, 0.31]}, "top_over_the_lowest_form_eV": {"r²SCAN": 0.95}}, {"hop": 3, "between_forms": ["G", "F"], "atoms_that_move_A": [["H", 1.98]], "H_at_the_top": {"height_A": 0.05, "neighbours_A": {"Si": [1.6, 1.93, 1.94]}, "next_atom_beyond_those_A": 2.94, "Voronoi_volume_A3": 14.0}, "levels": {"r²SCAN": {"highest_filled": {"eV": -0.26, "share_near_the_defect": 0.01}, "lowest_empty": {"eV": 0.82, "share_near_the_defect": 0.46}}}, "top_over_its_two_ends_eV": {"r²SCAN": [0.44, 0.44]}, "top_over_the_lowest_form_eV": {"r²SCAN": 0.96}}, {"hop": 4, "between_forms": ["F", "D"], "atoms_that_move_A": [["H", 1.9]], "H_at_the_top": {"height_A": 0.92, "neighbours_A": {"Si": [1.56]}, "next_atom_beyond_those_A": 2.05, "Voronoi_volume_A3": 14.3}, "levels": {"r²SCAN": {"highest_filled": {"eV": -0.27, "share_near_the_defect": 0.01}, "lowest_empty": {"eV": 0.59, "share_near_the_defect": 0.53}}, "HSE06": {"highest_filled": {"eV": -0.26, "share_near_the_defect": 0.01}, "lowest_empty": {"eV": 0.94, "share_near_the_defect": 0.53}}}, "top_over_its_two_ends_eV": {"r²SCAN": [0.45, 0.48]}, "top_over_the_lowest_form_eV": {"r²SCAN": 0.97}}, {"hop": 5, "between_forms": ["D", "J"], "atoms_that_move_A": [["H", 1.64]], "H_at_the_top": {"height_A": 0.29, "neighbours_A": {"Si": [1.58]}, "next_atom_beyond_those_A": 2.0, "Voronoi_volume_A3": 14.5}, "levels": {"r²SCAN": {"highest_filled": {"eV": -0.26, "share_near_the_defect": 0.01}, "lowest_empty": {"eV": 0.68, "share_near_the_defect": 0.45}}, "HSE06": {"highest_filled": {"eV": -0.26, "share_near_the_defect": 0.01}, "lowest_empty": {"eV": 1.05, "share_near_the_defect": 0.45}}}, "top_over_its_two_ends_eV": {"r²SCAN": [0.49, 0.32]}, "top_over_the_lowest_form_eV": {"r²SCAN": 0.98}}, {"hop": 6, "between_forms": ["F", "I"], "atoms_that_move_A": [["H", 2.12]], "H_at_the_top": {"height_A": 0.97, "neighbours_A": {"Si": [1.64, 1.89, 1.9]}, "next_atom_beyond_those_A": 2.96, "Voronoi_volume_A3": 15.5}, "levels": {"r²SCAN": {"highest_filled": {"eV": -0.26, "share_near_the_defect": 0.01}, "lowest_empty": {"eV": 0.76, "share_near_the_defect": 0.49}}, "HSE06": {"highest_filled": {"eV": -0.26, "share_near_the_defect": 0.01}, "lowest_empty": {"eV": 1.13, "share_near_the_defect": 0.48}}}, "top_over_its_two_ends_eV": {"r²SCAN": [0.49, 0.37]}, "top_over_the_lowest_form_eV": {"r²SCAN": 1.01}}, {"hop": 7, "between_forms": ["B", "H"], "atoms_that_move_A": [["H", 2.67]], "H_at_the_top": {"height_A": 0.85, "neighbours_A": {"Si": [1.64, 1.9, 1.9]}, "next_atom_beyond_those_A": 2.96, "Voronoi_volume_A3": 15.6}, "levels": {"r²SCAN": {"highest_filled": {"eV": -0.26, "share_near_the_defect": 0.02}, "lowest_empty": {"eV": 0.77, "share_near_the_defect": 0.46}}, "HSE06": {"highest_filled": {"eV": -0.25, "share_near_the_defect": 0.02}, "lowest_empty": {"eV": 1.14, "share_near_the_defect": 0.45}}}, "top_over_its_two_ends_eV": {"r²SCAN": [0.88, 0.37]}, "top_over_the_lowest_form_eV": {"r²SCAN": 1.01}}], "lowest_route_along_[310]": {"hops_in_a_repeat": 7, "repeat_A": {"[310]": 8.61, "[-130]": 0.0}, "highest_hop": 6, "migration_barrier_eV": {"r²SCAN": 1.01, "HSE06": 1.04, "DD-PBE0": 0.95, "PBEsol": 0.79}}, "lowest_route_along_[-130]": {"hops_in_a_repeat": 7, "repeat_A": {"[310]": 0.0, "[-130]": 8.61}, "highest_hop": 5, "migration_barrier_eV": {"r²SCAN": 0.98, "HSE06": 1.0, "DD-PBE0": 0.92, "PBEsol": 0.76}}}], "result": {"in the perfect crystal": {"migration_barrier_eV": {"r²SCAN": 0.48, "HSE06": 0.5, "DD-PBE0": 0.46, "PBEsol": 0.31}}, "along [310]": {"migration_barrier_eV": {"r²SCAN": 1.01, "HSE06": 1.04, "DD-PBE0": 0.95, "PBEsol": 0.79}}, "along [-130]": {"migration_barrier_eV": {"r²SCAN": 0.98, "HSE06": 1.0, "DD-PBE0": 0.92, "PBEsol": 0.76}}, "easiest_direction_less_the_perfect_crystal_eV": {"r²SCAN": 0.5, "HSE06": 0.5, "DD-PBE0": 0.46, "PBEsol": 0.45}, "agreement": "The methods agree on the sign. In r²SCAN, HSE06, DD-PBE0 and PBEsol the migration barrier is higher along the boundary. They span 0.05 eV, or 10% of the largest. A charged cell gives no segregation energy, so this doesn't say whether the boundary carries more or less than the crystal. A barrier can be higher only because the defect is bound.", "log10_rates": {"about": "The common logarithm of (kT/h) exp(−E/kT), per second, with that migration barrier as E. The prefactor is assumed, and entropies and correlation are left out, so it may be off by a few powers of ten. It's for a defect that is already there.", "at_400_C": {"easiest direction": {"r²SCAN": 5.8, "HSE06": 5.7, "DD-PBE0": 6.3, "PBEsol": 7.5, "spread": 1.8}, "perfect crystal": {"r²SCAN": 9.6, "HSE06": 9.4, "DD-PBE0": 9.7, "PBEsol": 10.8, "spread": 1.4}}, "at_1000_C": {"easiest direction": {"r²SCAN": 9.5, "HSE06": 9.5, "DD-PBE0": 9.8, "PBEsol": 10.4, "spread": 0.9}, "perfect crystal": {"r²SCAN": 11.5, "HSE06": 11.4, "DD-PBE0": 11.6, "PBEsol": 12.2, "spread": 0.8}}}}, "structures": {"of": "H as an interstitial, at the boundary, relaxed in r²SCAN", "cell_A": [[8.6081, 8.6081, 0.0], [-8.6081, 8.6081, 0.0], [1.5371, -4.3035, 33.903]], "boundary_at_z_A": 16.95, "symbols": "Si Si Si Si Si Si Si Si Si Si Si Si Si Si Si Si Si Si Si Si Si Si Si Si Si Si Si Si Si Si Si Si Si Si Si Si Si Si Si Si Si Si Si Si Si Si Si Si Si Si Si Si Si Si Si Si Si Si Si Si Si Si Si Si Si Si Si Si Si Si Si Si Si Si Si Si Si Si Si Si Si Si Si Si Si Si Si Si Si Si Si Si Si Si Si Si Si Si Si Si Si Si Si Si Si Si Si Si Si Si Si Si Si Si Si Si Si Si Si Si Si Si Si Si Si Si Si Si Si Si Si Si Si Si Si Si Si Si Si Si Si Si Si Si Si Si Si Si Si Si Si Si Si Si Si Si Si Si Si Si Si Si Si Si Si Si Si Si Si Si Si Si Si Si Si Si Si Si Si Si Si Si Si Si Si Si Si Si Si Si Si Si Si Si Si Si Si Si Si Si Si Si Si Si Si Si Si Si Si Si Si Si Si Si Si Si Si Si Si Si Si Si Si Si Si Si Si Si Si Si Si Si Si Si Si Si Si Si Si Si Si Si Si Si Si Si Si Si Si Si Si Si H", "lowest_form_A": [[1.14, 3.51, 0.18], [2.29, 1.55, 0.42], [5.96, 2.1, 0.69], [6.83, 5.95, 0.91], [0.69, 0.08, 1.31], [4.99, 7.39, 1.31], [3.16, 5.95, 1.7], [4.03, 2.1, 1.92], [7.7, 1.55, 2.19], [0.24, 3.51, 2.43], [1.67, 7.29, 2.92], [7.29, 5.19, 3.05], [3.61, 4.06, 3.06], [4.88, 0.3, 3.14], [6.64, -4.01, 33.38], [7.92, -0.24, 33.46], [4.24, 0.88, 33.46], [9.86, 2.98, 33.59], [1.14, 12.12, 0.18], [2.29, 10.16, 0.42], [5.96, 10.71, 0.69], [6.83, 14.56, 0.91], [0.69, 8.69, 1.31], [4.99, 16.0, 1.31], [3.16, 14.56, 1.7], [4.03, 10.7, 1.92], [7.7, 10.16, 2.19], [0.24, 12.12, 2.43], [1.67, 15.9, 2.92], [7.29, 13.79, 3.05], [3.61, 12.67, 3.06], [4.88, 8.9, 3.14], [6.64, 4.6, 33.38], [7.92, 8.37, 33.46], [4.24, 9.49, 33.46], [9.86, 11.59, 33.59], [1.78, 3.25, 4.25], [6.74, 1.14, 4.28], [5.38, 4.72, 4.36], [8.67, 6.45, 4.38], [3.23, -0.5, 4.46], [2.48, 1.38, 5.63], [7.75, -0.44, 5.68], [4.33, 6.42, 5.69], [6.07, 2.94, 5.69], [0.89, 4.77, 5.77], [4.28, 2.15, 7.01], [6.02, 7.33, 7.03], [0.84, 0.48, 7.05], [7.76, 3.84, 7.07], [2.64, 5.58, 7.09], [6.87, 5.59, 8.38], [1.76, 7.34, 8.38], [5.14, 0.43, 8.39], [3.45, 3.85, 8.43], [8.6, 2.15, 8.48], [8.63, 6.46, 9.7], [5.16, 4.76, 9.75], [3.46, -0.43, 9.79], [6.85, 1.26, 9.79], [1.74, 3.01, 9.81], [5.96, 3.02, 11.07], [0.85, 4.77, 11.12], [7.77, -0.49, 11.13], [2.59, 1.28, 11.16], [4.32, 6.46, 11.16], [7.72, 3.81, 12.37], [2.55, 5.67, 12.5], [4.28, 2.19, 12.5], [0.86, 0.44, 12.51], [6.13, -1.38, 12.56], [5.38, 0.5, 13.74], [8.54, 2.15, 13.8], [3.25, 3.9, 13.84], [1.88, -1.13, 13.91], [6.8, 5.36, 13.85], [3.73, -0.29, 15.07], [5.02, 4.56, 15.15], [1.33, 3.43, 15.16], [6.94, 1.33, 15.28], [8.53, 5.2, 15.46], [0.94, -1.48, 16.05], [4.56, 6.52, 16.26], [5.46, 2.67, 16.52], [3.62, 1.23, 16.91], [7.92, -0.09, 16.9], [1.78, 2.66, 17.29], [2.66, -2.09, 17.54], [6.32, -1.55, 17.79], [7.3, 5.21, 18.34], [8.89, 1.32, 18.52], [5.85, 3.39, 18.71], [2.22, 4.55, 18.66], [3.51, -0.28, 18.74], [9.03, 5.36, 19.94], [5.35, -1.13, 19.89], [3.94, 3.88, 20.0], [7.3, 2.15, 20.0], [1.85, 0.5, 20.07], [1.11, -1.36, 21.27], [6.36, 0.44, 21.29], [4.68, 5.67, 21.3], [2.93, 2.18, 21.33], [8.13, 3.81, 21.42], [2.9, -2.15, 22.64], [8.06, -0.48, 22.65], [6.37, 4.76, 22.68], [4.64, 1.28, 22.67], [1.24, 3.03, 22.73], [8.96, 1.25, 24.01], [3.75, -0.44, 24.02], [5.49, 3.02, 24.02], [7.21, -2.15, 24.04], [2.08, 4.76, 24.06], [7.23, 2.15, 25.36], [5.48, -1.3, 25.37], [8.95, -3.0, 25.38], [2.05, 0.43, 25.4], [3.79, 3.88, 25.42], [6.34, 0.43, 26.72], [8.09, 3.88, 26.73], [9.8, -1.3, 26.75], [4.67, -3.01, 26.76], [2.91, 2.16, 26.77], [8.06, -0.45, 28.07], [2.93, -2.15, 28.08], [4.65, 1.28, 28.11], [6.39, 4.74, 28.12], [9.79, 3.04, 28.13], [8.88, 1.27, 29.41], [3.77, -0.46, 29.46], [5.5, 3.02, 29.46], [2.09, 4.78, 29.48], [7.26, -2.15, 29.51], [2.02, 0.47, 30.74], [7.2, 2.12, 30.81], [5.46, -1.36, 30.83], [3.78, 3.86, 30.84], [9.04, -2.92, 30.89], [8.29, 3.81, 32.05], [2.86, 2.15, 32.14], [6.16, 0.42, 32.15], [4.79, -3.17, 32.23], [9.75, -1.05, 32.26], [1.78, 11.86, 4.25], [6.74, 9.74, 4.28], [5.38, 13.32, 4.36], [8.67, 15.06, 4.38], [3.23, 8.11, 4.46], [2.48, 9.99, 5.64], [7.75, 8.17, 5.68], [4.33, 15.02, 5.68], [6.07, 11.55, 5.69], [0.9, 13.38, 5.78], [4.28, 10.76, 7.01], [6.02, 15.93, 7.03], [0.83, 9.09, 7.05], [7.76, 12.45, 7.07], [2.64, 14.18, 7.09], [6.88, 14.2, 8.38], [1.77, 15.95, 8.38], [5.15, 9.04, 8.39], [3.46, 12.46, 8.43], [8.6, 10.76, 8.48], [8.63, 15.06, 9.7], [5.16, 13.37, 9.76], [3.46, 8.18, 9.78], [6.85, 9.88, 9.79], [1.74, 11.62, 9.8], [5.98, 11.64, 11.08], [0.85, 13.38, 11.11], [7.78, 8.13, 11.12], [2.59, 9.89, 11.15], [4.34, 15.07, 11.17], [7.72, 12.45, 12.41], [2.55, 14.28, 12.5], [4.3, 10.79, 12.48], [0.86, 9.04, 12.5], [6.11, 7.25, 12.52], [5.38, 9.11, 13.73], [8.56, 10.77, 13.81], [3.28, 12.49, 13.8], [1.87, 7.47, 13.91], [6.84, 13.97, 13.94], [3.71, 8.33, 15.05], [5.01, 13.16, 15.14], [1.37, 11.99, 15.09], [6.94, 9.95, 15.26], [8.37, 13.7, 15.77], [0.91, 7.05, 16.01], [4.58, 15.12, 16.28], [5.44, 11.27, 16.5], [3.6, 9.84, 16.89], [7.92, 8.57, 16.9], [1.76, 11.28, 17.28], [2.64, 6.51, 17.51], [6.28, 7.13, 17.74], [7.46, 13.7, 18.02], [8.9, 9.95, 18.54], [5.89, 12.04, 18.64], [2.2, 13.16, 18.65], [3.49, 8.32, 18.72], [8.99, 13.97, 19.85], [5.34, 7.48, 19.89], [3.97, 12.5, 19.96], [7.27, 10.78, 19.98], [1.85, 9.11, 20.06], [1.1, 7.23, 21.23], [6.36, 9.06, 21.28], [4.67, 14.28, 21.29], [2.94, 10.8, 21.31], [8.12, 12.44, 21.38], [2.88, 6.46, 22.62], [8.05, 8.14, 22.66], [6.37, 13.37, 22.66], [4.64, 9.89, 22.66], [1.27, 11.62, 22.74], [8.96, 9.88, 24.01], [3.75, 8.17, 24.0], [5.49, 11.63, 24.01], [7.21, 6.46, 24.05], [2.09, 13.36, 24.06], [7.23, 10.76, 25.36], [5.47, 7.31, 25.37], [8.95, 5.6, 25.39], [2.05, 9.03, 25.4], [3.8, 12.48, 25.42], [6.34, 9.04, 26.71], [8.09, 12.48, 26.73], [9.8, 7.31, 26.74], [4.66, 5.6, 26.76], [2.91, 10.76, 26.77], [8.06, 8.15, 28.07], [2.93, 6.45, 28.08], [4.65, 9.89, 28.11], [6.39, 13.35, 28.12], [9.79, 11.65, 28.13], [8.88, 9.88, 29.4], [3.77, 8.15, 29.46], [5.5, 11.63, 29.46], [2.09, 13.39, 29.48], [7.26, 6.46, 29.5], [2.02, 9.08, 30.74], [7.2, 10.72, 30.82], [5.46, 7.24, 30.83], [3.78, 12.47, 30.84], [9.04, 5.68, 30.89], [8.29, 12.41, 32.05], [2.86, 10.76, 32.14], [6.16, 9.02, 32.15], [4.79, 5.44, 32.23], [9.75, 7.55, 32.26], [7.91, 4.59, 16.9]], "top_of_the_easiest_route_A": [[1.14, 3.51, 0.18], [2.29, 1.55, 0.42], [5.96, 2.1, 0.69], [6.83, 5.95, 0.91], [0.69, 0.08, 1.31], [4.99, 7.39, 1.31], [3.16, 5.95, 1.7], [4.03, 2.1, 1.92], [7.7, 1.55, 2.19], [0.24, 3.51, 2.43], [1.67, 7.29, 2.92], [7.29, 5.19, 3.05], [3.61, 4.06, 3.06], [4.88, 0.3, 3.14], [6.64, -4.01, 33.38], [7.92, -0.24, 33.46], [4.24, 0.88, 33.46], [9.86, 2.98, 33.59], [1.14, 12.12, 0.18], [2.29, 10.16, 0.42], [5.96, 10.71, 0.69], [6.83, 14.56, 0.91], [0.69, 8.69, 1.31], [4.99, 16.0, 1.31], [3.16, 14.56, 1.7], [4.03, 10.7, 1.92], [7.7, 10.16, 2.19], [0.24, 12.12, 2.43], [1.67, 15.9, 2.92], [7.29, 13.79, 3.05], [3.61, 12.67, 3.06], [4.88, 8.9, 3.14], [6.64, 4.6, 33.38], [7.92, 8.37, 33.46], [4.24, 9.49, 33.46], [9.86, 11.59, 33.59], [1.78, 3.25, 4.25], [6.74, 1.13, 4.28], [5.38, 4.72, 4.36], [8.67, 6.45, 4.38], [3.23, -0.5, 4.46], [2.48, 1.38, 5.64], [7.75, -0.44, 5.68], [4.33, 6.42, 5.69], [6.07, 2.94, 5.69], [0.89, 4.77, 5.78], [4.28, 2.15, 7.02], [6.02, 7.33, 7.04], [0.83, 0.48, 7.06], [7.76, 3.84, 7.07], [2.64, 5.58, 7.09], [6.87, 5.59, 8.38], [1.76, 7.34, 8.39], [5.15, 0.43, 8.4], [3.45, 3.85, 8.43], [8.59, 2.15, 8.49], [8.62, 6.46, 9.71], [5.16, 4.76, 9.76], [3.46, -0.43, 9.8], [6.85, 1.26, 9.81], [1.74, 3.01, 9.81], [5.97, 3.03, 11.1], [0.85, 4.77, 11.12], [7.78, -0.48, 11.13], [2.59, 1.28, 11.15], [4.33, 6.45, 11.18], [7.71, 3.83, 12.42], [2.54, 5.66, 12.5], [4.28, 2.19, 12.5], [0.86, 0.43, 12.5], [6.12, -1.38, 12.55], [5.38, 0.5, 13.73], [8.56, 2.15, 13.81], [3.24, 3.89, 13.83], [1.87, -1.14, 13.91], [6.83, 5.36, 13.94], [3.72, -0.3, 15.05], [5.0, 4.54, 15.14], [1.31, 3.42, 15.13], [6.95, 1.31, 15.26], [8.37, 5.1, 15.76], [0.92, -1.55, 16.0], [4.59, 6.51, 16.29], [5.46, 2.66, 16.49], [3.64, 1.21, 16.9], [7.92, -0.08, 16.9], [1.78, 2.6, 17.25], [2.64, -2.1, 17.51], [6.31, -1.54, 17.78], [7.49, 5.11, 18.02], [8.9, 1.32, 18.52], [5.94, 3.42, 18.61], [2.2, 4.55, 18.81], [3.51, -0.3, 18.73], [9.01, 5.36, 19.85], [5.36, -1.14, 19.88], [4.05, 3.85, 19.96], [7.3, 2.16, 19.98], [1.86, 0.5, 20.06], [1.1, -1.38, 21.23], [6.36, 0.45, 21.27], [4.68, 5.67, 21.28], [2.95, 2.19, 21.31], [8.13, 3.84, 21.38], [2.89, -2.15, 22.61], [8.05, -0.46, 22.64], [6.38, 4.76, 22.66], [4.65, 1.29, 22.66], [1.27, 3.04, 22.71], [8.96, 1.27, 23.99], [3.75, -0.43, 24.0], [5.5, 3.03, 24.01], [7.22, -2.15, 24.04], [2.09, 4.76, 24.05], [7.24, 2.15, 25.35], [5.48, -1.29, 25.36], [8.95, -3.0, 25.38], [2.05, 0.43, 25.39], [3.8, 3.88, 25.41], [6.35, 0.43, 26.71], [8.09, 3.88, 26.73], [9.8, -1.3, 26.74], [4.67, -3.0, 26.75], [2.91, 2.16, 26.77], [8.06, -0.45, 28.06], [2.93, -2.15, 28.07], [4.65, 1.28, 28.11], [6.4, 4.74, 28.12], [9.79, 3.04, 28.12], [8.88, 1.28, 29.4], [3.77, -0.45, 29.45], [5.51, 3.02, 29.45], [2.09, 4.78, 29.48], [7.26, -2.15, 29.5], [2.02, 0.47, 30.73], [7.2, 2.12, 30.81], [5.46, -1.36, 30.82], [3.79, 3.86, 30.84], [9.04, -2.92, 30.88], [8.29, 3.81, 32.05], [2.86, 2.15, 32.13], [6.16, 0.42, 32.15], [4.79, -3.17, 32.23], [9.75, -1.05, 32.26], [1.78, 11.86, 4.25], [6.74, 9.74, 4.28], [5.38, 13.32, 4.36], [8.67, 15.06, 4.38], [3.23, 8.11, 4.46], [2.48, 9.99, 5.64], [7.75, 8.17, 5.68], [4.33, 15.02, 5.69], [6.06, 11.55, 5.69], [0.89, 13.38, 5.78], [4.27, 10.76, 7.02], [6.02, 15.93, 7.04], [0.83, 9.09, 7.06], [7.76, 12.44, 7.07], [2.64, 14.18, 7.1], [6.87, 14.2, 8.38], [1.76, 15.95, 8.39], [5.14, 9.04, 8.4], [3.45, 12.46, 8.44], [8.59, 10.76, 8.48], [8.62, 15.06, 9.71], [5.16, 13.36, 9.76], [3.46, 8.18, 9.8], [6.84, 9.87, 9.8], [1.73, 11.62, 9.81], [5.96, 11.63, 11.1], [0.85, 13.38, 11.12], [7.77, 8.12, 11.13], [2.59, 9.88, 11.16], [4.33, 15.06, 11.17], [7.71, 12.44, 12.41], [2.54, 14.28, 12.5], [4.28, 10.79, 12.51], [0.86, 9.04, 12.52], [6.12, 7.22, 12.55], [5.37, 9.1, 13.74], [8.54, 10.75, 13.8], [3.23, 12.5, 13.83], [1.87, 7.46, 13.92], [6.82, 13.96, 13.93], [3.72, 8.3, 15.06], [4.99, 13.15, 15.14], [1.32, 12.03, 15.15], [6.93, 9.93, 15.27], [8.35, 13.69, 15.76], [0.89, 7.05, 16.01], [4.57, 15.12, 16.27], [5.44, 11.26, 16.5], [3.6, 9.82, 16.89], [7.93, 8.54, 16.89], [1.78, 11.27, 17.29], [2.65, 6.54, 17.51], [6.33, 7.07, 17.79], [7.44, 13.7, 17.99], [8.89, 9.93, 18.55], [5.9, 12.02, 18.64], [2.23, 13.15, 18.65], [3.52, 8.34, 18.76], [8.92, 14.03, 19.84], [5.37, 7.47, 19.89], [3.98, 12.5, 19.96], [7.28, 10.77, 19.98], [1.85, 9.12, 20.06], [1.1, 7.25, 21.24], [6.36, 9.06, 21.29], [4.68, 14.28, 21.29], [2.95, 10.8, 21.3], [8.13, 12.45, 21.38], [2.89, 6.45, 22.61], [8.06, 8.14, 22.64], [6.38, 13.38, 22.66], [4.64, 9.9, 22.66], [1.26, 11.64, 22.71], [8.97, 9.88, 23.99], [3.75, 8.17, 24.0], [5.5, 11.64, 24.01], [7.22, 6.46, 24.04], [2.09, 13.37, 24.05], [7.24, 10.76, 25.35], [5.48, 7.31, 25.36], [8.95, 5.61, 25.38], [2.05, 9.04, 25.39], [3.8, 12.49, 25.41], [6.35, 9.04, 26.7], [8.09, 12.49, 26.73], [9.8, 7.31, 26.73], [4.67, 5.6, 26.75], [2.91, 10.76, 26.76], [8.06, 8.16, 28.06], [2.93, 6.46, 28.08], [4.65, 9.89, 28.1], [6.39, 13.35, 28.12], [9.79, 11.65, 28.12], [8.88, 9.88, 29.4], [3.77, 8.15, 29.45], [5.51, 11.63, 29.45], [2.09, 13.39, 29.48], [7.26, 6.46, 29.5], [2.02, 9.08, 30.73], [7.2, 10.72, 30.81], [5.46, 7.25, 30.82], [3.79, 12.47, 30.83], [9.04, 5.69, 30.88], [8.29, 12.42, 32.05], [2.86, 10.76, 32.13], [6.16, 9.02, 32.15], [4.79, 5.44, 32.23], [9.75, 7.56, 32.26], [2.3, 4.59, 17.24]]}, "run_times": ["search for forms and paths on the learned potential PET-MAD, 2 runs (253 atoms): 105 to 6,606 s each on 16 vCPUs (AMD EPYC, AMD EPYC 9755).", "r²SCAN relaxations of forms, paths and saddles in the DFT code, 114 runs (253 atoms): 66 to 5,203 s each on 16 vCPUs (AMD EPYC, Intel Xeon, Intel Xeon 6975P-C, Intel Xeon Platinum 8488C).", "search for forms and paths on the learned potential PET-MAD, 34 runs (217 to 253 atoms): 3 to 3,574 s each on 8 vCPUs (AMD EPYC, AMD EPYC 9755, Intel Xeon).", "r²SCAN relaxations of forms, paths and saddles in the DFT code, 75 runs (253 atoms): 9 to 80 s each on one H100.", "r²SCAN single point, with a search for lower electronic states, in the DFT code, 18 runs (216 to 253 atoms): 17 to 34 s each on one H100.", "HSE06 stresses of the perfect crystal, for its lattice, in the DFT code (2 atoms): 7 s on 16 vCPUs (AMD EPYC).", "HSE06 single point, with a search for lower electronic states, in the DFT code, 6 runs (217 to 253 atoms): 42 to 104 s each on one H100.", "r²SCAN electronic permittivity of the perfect crystal (2 atoms): 3 s on 16 vCPUs (AMD EPYC).", "DD-PBE0 stresses of the perfect crystal, for its lattice, in the DFT code (2 atoms): 12 s on 16 vCPUs (AMD EPYC).", "DD-PBE0 single point, with a search for lower electronic states, in the DFT code, 5 runs (253 atoms): 69 to 82 s each on one H100.", "PBEsol stresses of the perfect crystal, for its lattice, in the DFT code (2 atoms): 3 s on 16 vCPUs (AMD EPYC).", "PBEsol single point, with a search for lower electronic states, in the DFT code, 5 runs (253 atoms): 18 to 37 s each on one H100.", "r²SCAN single point, with a search for lower electronic states, in the DFT code (252 atoms): 18 s on one H200.", "HSE06 single point, with a search for lower electronic states, in the DFT code, 3 runs (216 to 252 atoms): 39 to 57 s each on one H200.", "DD-PBE0 single point, with a search for lower electronic states, in the DFT code, 4 runs (216 to 252 atoms): 41 to 58 s each on one H200.", "PBEsol single point, with a search for lower electronic states, in the DFT code, 4 runs (216 to 252 atoms): 12 to 16 s each on one H200.", "r²SCAN band edges of the perfect crystal (2 atoms): 3 s on 16 vCPUs (AMD EPYC).", "HSE06 band edges of the perfect crystal (2 atoms): 5 s on 16 vCPUs (AMD EPYC).", "DD-PBE0 band edges of the perfect crystal (2 atoms): 6 s on 16 vCPUs (AMD EPYC).", "PBEsol band edges of the perfect crystal (2 atoms): 3 s on 16 vCPUs (AMD EPYC).", "r²SCAN relaxations of forms, paths and saddles in the DFT code, 5 runs (217 atoms): 297 to 2,229 s each on 8 vCPUs (AMD EPYC).", "r²SCAN single point, with a search for lower electronic states, in the DFT code, 2 runs (217 atoms): 251 to 413 s each on 16 vCPUs (AMD EPYC)."]}